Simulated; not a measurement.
{"film": "amorphous InGaZnO₄ (cooled at 270 K/ps)", "defect": "one added Cl", "series": "Added Cl atoms in amorphous InGaZnO₄ (cooled at 270 K/ps), from site to site", "method": "Plane-wave PAW DFT in our DFT code, at the one k-point (¼, ¼, ¼) and at the film's own fixed lattice. r²SCAN found the structures, with the middle of a smooth cutoff at 330 eV in the searches and then at 540 eV. HSE06, DD-PBE0 and HISS are single points at those structures, at 510 eV. DD-PBE0 has 1/ε∞ = 0.279 of exact exchange, by the film's calculated ε∞, and HISS is a double range-separated hybrid. An even number of electrons was relaxed without spin, and then tested for a lower magnetic state in r²SCAN, but not in the hybrids. \"HSE06, relaxed\" is no single point, but has each structure converged again in HSE06. At each charge DFT relaxed starting structures about the site. Where a first round of those gave a form of the wanted sort, with an even number of electrons, a learned potential proposed more. The lowest form of that sort was taken, which needn't be the lowest in the cell. Where hops were searched, it then settled, step by step, into any lower minimum that it reaches with its charge kept, either over less than 0.2 eV or, if that minimum is no hop away, by a way no higher than its lowest hop. The film wasn't annealed about it. Only the ion Cl⁻ was searched, between the film's atoms or in the place of an O that it pushes out. The first starts lay within about 3.5 Å of the chosen O, and were followed wherever they relaxed to. A hop moves the defect by over 1.5 Å, or changes which anions are bonded to each other. It keeps its charge all the way, and in r²SCAN has a barrier back of at least 0.15 eV. Ways on which the charge leaves for a band weren't aimed at, and don't count. A move of under 2.5 Å counts only if the ion both loses a metal and gains one. Changing places with an O was hardly searched. A hop may only cross the void that it's in, and leaving that can take several times as much, so the lowest doesn't show how mobile it is. A hop's barrier is r²SCAN's highest saddle over the start, with no zero-point energy or correction for images. Where it has several, those within 0.1 eV of that one were tested too, and some lower ones, as where its prefactor is large. Its rate adds the waiting time over any of them that lengthens the wait by a quarter or more in some method. An untested one may still be the slowest. A rate is along that one way, and counts no time in any minimum but the start. A hop's end may fall further. A single hop may be undone, so these aren't the activation energies of diffusion. Climbing-image nudged elastic bands (NEBs) ran towards the likeliest neighbouring minima. A saddle was sought at each hump, and any that converged was relaxed down both sides, until saddles, or NEBs with no hump, joined the two ends, or a few rounds had run. The lowest hops found are given, with each sort of end in turn. Rates are from harmonic transition-state theory with quantum modes and no thermal expansion, times Skodje and Truhlar's tunnelling factor for a parabolic barrier. A prefactor is one saddle's rate divided by exp(−barrier/kT), so it includes the zero-point energy, which the barrier leaves out. Every method's rate has r²SCAN's prefactor, in which any other mode within 15 cm⁻¹ of zero counts as 15. The modes are the whole cell's, at the lower cutoff. Structures and charges are r²SCAN's. A way that was still unjoined after a few rounds of NEBs was dropped, unless those put it under every joined hop, in which case more were run. In, Ga and Zn count as bonded to O, F or N within 2.65, 2.35 and 2.5 Å, and to Cl within 0.35 more. Two anions are bonded within 2.1 Å, or 2.3 with Cl. A metal's count of O leaves out an added O₂. Its bond to O is broken or made if it passes that length by 0.15 Å on both sides.", "film's_making": "The film is modelled by 8 cubic, periodic and stoichiometric cells of 168 atoms, with no surface and no hydrogen of their own. A learned potential cooled each from a melt, at 270 K/ps from 1,900 to 700 K, at no pressure. r²SCAN relaxed the cells to zero pressure, though a cube keeps a shear stress of about 1 GPa, and aged them: it put a vacancy (neutral, and +2) or a proton at each O, or a hydride beside each metal atom, relaxed, undid that and relaxed again, and kept any form that was over 0.04 eV lower with no O–O or metal–metal bond. A wider search can still find lower ones. A sputtered or ALD film isn't made so, and its structure may differ.", "known_errors": "At 14 sites of seven such defects in two compositions, r²SCAN's search was repeated with about twice the starts and paths. Two, of F and Cl in an O's place, found lower starts and hadn't ended. Of the others' 14 lowest barriers, eight stayed within 0.05 eV, and six fell, by 3 to 23%, so a lower hop is often missed. Converged again in cells four times as large, in r²SCAN at the lower cutoff, 13 barriers moved by 0.06 eV (root mean square; 4% of their mean), and one of them by about 20%. Another, which moves 26 atoms, didn't converge there. At the same structures, 94 r²SCAN barriers, none of them O₂'s, differed in VASP by 0.05 eV (root mean square; 4% of their mean), and the oxide ion's by 9%. Against the RPA at the same structures, 131 barriers of F, Cl, N₂ and the oxide ion differed by 8% in r²SCAN, 4% in HSE06, 5% in DD-PBE0 and 14% in HISS (root mean squares, over their mean of 1.3 eV). These defects' prefactors weren't tested, and nor was the harmonic approximation.", "lab_check": "We know of no measured barrier or rate that is surely this defect's, so these values are unchecked.", "cell": {"atoms": "In24 Ga24 Zn24 O96", "side_Å": 13.05, "film's_density_g/cm³": 5.75}, "site": "cell 2, site 133, an O that was chosen at random, apart from its cell's others", "charges": [{"charge": "−1", "start": {"it_is": "a chloride ion", "its_anions": [{"atom": "Cl", "its_metals_(and_how_many_O_each_has)": "Zn at 2.47 Å (3 O), Zn at 2.52 Å (4 O), Ga at 2.53 Å (4 O)", "Bader_charge_e": -0.69}]}, "search": "21 relaxations at neighbouring places, 24 NEBs and 28 saddles, some of which may be the same", "hops": [{"hop": "Cl moves to another place", "its_move_Å": 3.96, "its_metals": {"kept": "none", "lost": "GaZn2", "gained": "InZn"}, "saddles_on_the_way": 1, "film's_change": {"furthest_move": "Cl by 3.96 Å", "move_over_0.5_Å": "1 Cl, 6 Zn, 7 O and 2 In", "bonds_broken": "2 In–O and 4 Zn–O", "bonds_made": "4 In–O, 2 Ga–O and 7 Zn–O"}, "saddle": {"its_unstable_mode_moves_most": "Cl", "its_anions": [{"atom": "Cl", "its_metals_(and_how_many_O_each_has)": "Zn at 2.32 Å (4 O), Zn at 2.41 Å (4 O), Zn at 2.63 Å (4 O), Zn at 2.67 Å (4 O)", "Bader_charge_e": -0.64}], "atoms_within_3.5_Å_of_the_moving_Cl_xyz": "Cl 0.00 0.00 0.00; Zn 1.49 -1.31 -1.20; Zn -1.58 -1.81 -0.21; Zn 1.93 1.75 0.35; Zn -1.06 2.40 -0.53; O 2.69 0.34 -0.71; O 1.74 0.86 2.02; O -2.79 -0.34 -0.63; O -0.26 -2.45 -1.55; O -1.28 -2.06 1.68; In 1.20 -1.11 2.53; O -1.99 1.94 1.17; O 0.59 3.15 0.16; O -1.47 1.87 -2.32", "imaginary_wavenumber_cm⁻¹": 75}, "end": {"it_is": "a chloride ion", "its_anions": [{"atom": "Cl", "its_metals_(and_how_many_O_each_has)": "In at 2.44 Å (4 O), Zn at 2.51 Å (4 O)", "Bader_charge_e": -0.66}]}, "end_over_the_start_eV": {"r²SCAN": 0.33, "HSE06": 0.52, "DD-PBE0": 0.55, "HISS": 0.83, "HSE06, relaxed": 0.53}, "barrier_eV": {"r²SCAN": 1.16, "HSE06": 1.3, "DD-PBE0": 1.34, "HISS": 1.56, "HSE06, relaxed": 1.31}, "barrier's_range_across_methods": {"eV": 0.41, "percent_of_their_mean": 31}, "zero-point_change_eV": -0.06, "rates": {"100 °C": {"prefactor_THz": 53.0, "log10_of_the_rate_per_second": {"r²SCAN": -1.9, "HSE06": -3.9, "DD-PBE0": -4.4, "HISS": -7.4, "HSE06, relaxed": -3.9}, "range_in_decades": 5.5}, "250 °C": {"prefactor_THz": 42.0, "log10_of_the_rate_per_second": {"r²SCAN": 2.5, "HSE06": 1.1, "DD-PBE0": 0.7, "HISS": -1.4, "HSE06, relaxed": 1.0}, "range_in_decades": 3.9}, "400 °C": {"prefactor_THz": 38.0, "log10_of_the_rate_per_second": {"r²SCAN": 4.9, "HSE06": 3.8, "DD-PBE0": 3.5, "HISS": 1.9, "HSE06, relaxed": 3.8}, "range_in_decades": 3.0}}, "notes": ["Much of the cell rearranges on the way, so its barrier and prefactor may depend strongly on the cell's size."]}, {"hop": "Cl moves to another place", "its_move_Å": 2.07, "its_metals": {"kept": "GaZn", "lost": "Zn", "gained": "Zn3"}, "saddles_on_the_way": 3, "film's_change": {"furthest_move": "O by 2.84 Å", "move_over_0.5_Å": "8 O, 1 Cl and 3 Zn", "bonds_broken": "5 In–O and 4 Zn–O", "bonds_made": "7 In–O, 1 Ga–O and 3 Zn–O"}, "saddle": {"its_unstable_mode_moves_most": "O", "its_anions": [{"atom": "Cl", "its_metals_(and_how_many_O_each_has)": "Ga at 2.47 Å (4 O), Zn at 2.55 Å (4 O)", "Bader_charge_e": -0.72}], "moving_O's_metals": "Ga at 1.82 Å (4 O), In at 2.02 Å (6 O), In at 2.38 Å (6 O), In at 2.56 Å (7 O)", "atoms_within_3.5_Å_of_the_moving_O_xyz": "O 0.00 0.00 0.00; Ga -1.38 -0.54 1.07; In 1.85 -0.78 -0.20; In 0.45 1.93 1.32; In -0.12 1.38 -2.15; O -0.82 2.42 -0.32; O 2.32 1.36 0.53; O 1.71 0.28 -2.13; O -1.13 0.67 2.47; O -1.88 -2.07 0.17; O -2.87 0.56 0.61; O -2.05 0.34 -2.32; O 1.27 -3.06 -0.10; Cl -0.20 -2.08 2.59; Ga -0.55 -3.35 -0.03; In -2.37 -1.67 -1.88", "imaginary_wavenumber_cm⁻¹": 49}, "end": {"it_is": "a chloride ion", "its_anions": [{"atom": "Cl", "its_metals_(and_how_many_O_each_has)": "Zn at 2.35 Å (3 O), Zn at 2.51 Å (4 O), Ga at 2.54 Å (4 O), Zn at 2.78 Å (3 O), Zn at 2.84 Å (3 O)", "Bader_charge_e": -0.67}]}, "end_over_the_start_eV": {"r²SCAN": 0.25, "HSE06": 0.37, "DD-PBE0": 0.39, "HISS": 0.52, "HSE06, relaxed": 0.38}, "barrier_eV": {"r²SCAN": 1.16, "HSE06": 1.36, "DD-PBE0": 1.4, "HISS": 1.66, "HSE06, relaxed": 1.37}, "barrier's_range_across_methods": {"eV": 0.5, "percent_of_their_mean": 36}, "zero-point_change_eV": -0.07, "rates": {"100 °C": {"prefactor_THz": 110.0, "log10_of_the_rate_per_second": {"r²SCAN": -1.6, "HSE06": -4.3, "DD-PBE0": -4.9, "HISS": -8.3, "HSE06, relaxed": -4.5}, "range_in_decades": 6.7}, "250 °C": {"prefactor_THz": 79.0, "log10_of_the_rate_per_second": {"r²SCAN": 2.7, "HSE06": 0.8, "DD-PBE0": 0.4, "HISS": -2.1, "HSE06, relaxed": 0.7}, "range_in_decades": 4.8}, "400 °C": {"prefactor_THz": 70.0, "log10_of_the_rate_per_second": {"r²SCAN": 5.2, "HSE06": 3.7, "DD-PBE0": 3.4, "HISS": 1.4, "HSE06, relaxed": 3.6}, "range_in_decades": 3.7}}}], "barriers_of_the_other_hops_that_were_found,_in_r²SCAN_at_the_lower_cutoff_eV": [1.57, 2.15]}], "note_on_the_runs": "A run of rough relaxations has up to four, with the time of all and the steps of the longest.", "run_times": ["rough r²SCAN relaxations of a search, in our DFT code, 6 runs (169 atoms): 687 to 1,554 s each on 4 vCPUs (AMD EPYC, Intel Xeon).", "rough r²SCAN bands, with their saddles and descents, in our DFT code, 24 runs (169 atoms): 351 to 10,799 s each on 4 vCPUs (AMD EPYC, Intel Xeon).", "r²SCAN saddle search and single point, in our DFT code, 2 runs (169 atoms): 276 to 312 s each on 8 vCPUs (AMD EPYC, Intel Xeon).", "single points in HSE06, DD-PBE0, HISS, with the search for lower states, in our DFT code, 4 runs (169 atoms): 51 to 57 s each on one H100.", "HSE06 saddle search and single point, in our DFT code, 2 runs (169 atoms): 32 to 33 s each on one H100.", "r²SCAN relaxation and single point, in our DFT code, 2 runs (169 atoms): 208 to 209 s each on 8 vCPUs (AMD EPYC).", "HSE06 relaxation and single point, in our DFT code, 2 runs (169 atoms): 30 to 32 s each on one H100.", "the whole cell's rough r²SCAN force constants, by finite differences, in our DFT code, 3 runs (169 atoms): 206 to 226 s each on one H100."]}